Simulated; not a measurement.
{"formula": "Hf8C5N3", "space_group": "R-3m", "property": "Bader charges", "method": {"name": "r²SCAN, with Bader's analysis of the density", "program": "our DFT code", "known_error": "In our tests on over 100 crystals, our DFT code's and VASP's mean charges of an element differed by 0.01 e in the median, and by about 0.3 e at most, in perchlorates, where our DFT code's match a calculation with all the electrons."}, "notes": ["A Bader charge is not an oxidation state: in a salt it's usually smaller, and in an alloy it also counts how the atoms share the space.", "Our own script averages the atoms' charges, and gives any maximum of the density on a bond between two like atoms of a non-metal or metalloid to those atoms.", "Electrons between the atoms, as in an electride, count as an atom's unless the density has a maximum there.", "The values leave out spin–orbit coupling."], "structure": {"cell": {"a": 6.505, "c": 15.935}, "sites": [["Hf", "6c", 0, 0, 0.2484], ["Hf", "18h", 0.166, 0.834, 0.084], ["C", "3a", 0, 0, 0], ["C", "3b", 0, 0, 0.5], ["C", "9d", 0.5, 0, 0.5], ["N", "9e", 0.5, 0, 0]], "relaxed_in": "r²SCAN", "starting_structure": "a guess, made by putting other elements into another crystal's structure, and relaxing or resizing it with learned potentials"}, "values": {"mean_charges_e": {"Hf": 2.09, "C": -2.18, "N": -1.93}, "mean_basin_volumes_Å3": {"Hf": 11.0, "C": 13.7, "N": 12.7}}, "ground_state": {"method": "r²SCAN", "program": "our DFT code", "energy_above_hull_meV_per_atom": 5, "magnetic_order": "none"}, "run_times": {"this_property": ["Our DFT code, r²SCAN single point with Bader charges (16 atoms, 8×8×8 k-mesh): 17 s on 16 vCPUs (AMD EPYC)."]}}